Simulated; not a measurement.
{"material": "Fm-3m CaF₂(111) on Fm-3m ScN(100)", "family": "junctions of semiconductors and insulators", "design": {"substrate": "ScN", "film": "CaF2", "fit": 1}, "method": "One abrupt interface between two stoichiometric slabs in vacuum, at 0 K, with the film strained to the substrate. Each crystal was relaxed beforehand in r²SCAN+rVV10 in VASP. The learned potential PET-MAD ranked its faces and endings, and with D3 chose the arrangement, and but for a ferromagnet set the film's thinning and inner displacements and each slab's far face, which DFT holds as they are. r²SCAN+rVV10 in our DFT code (PAW, 480 eV, dipole correction) relaxed up to 6 Å on each side of the interface, and the same atoms of each slab alone, for up to three pairs of endings. The values are those of the pair with the highest work of separation less what its two cuts cost in the potential. Band edges are those of the unstrained bulk crystals in HSE06, plus any spin–orbit shift from r²SCAN in VASP, lined up by the atoms' potentials in each slab's middle, and followed to the interface along any field there.", "check_against_measurements": {"summary": "The valence offsets were compared with published measurements on 103 pairs, whatever face was measured, and the conduction offsets on 40, many of them derived from measured gaps. They were 0.91 and 0.93 eV off (root mean square). Half of the valence offsets were within 0.38 eV, but 19 missed by over 1 eV, and the worst by 3.9 eV. Sorted afterwards, those with a face that is said to be made neutral by a partly filled plane, or with a warning of a field, did no better than predicting no change, and those with a gap of over 6 eV were about 1.2 eV off. The work and the dipole are unchecked. About a fifth of the library was added after this comparison: most of its magnets, ordered alloys and semimetals, every crystal of over 24 atoms, and those with Pr, Nd or a noble gas.", "properties": {"valence offset": {"bar": "missed, with a mean error in a change of 0.92 eV, against a bar of 0.35 and 1.76 for predicting no change", "least_change_taken_as_resolved": "0.95 eV"}, "conduction offset": {"bar": "missed, with a mean error in a change of 0.70 eV, against a bar of 0.35 and 1.42 for predicting no change", "least_change_taken_as_resolved": "0.95 eV"}}}, "known_limit": "Our DFT code often warns that a k-mesh, which is shifted off Γ, lacks the crystal's symmetry. For 107 bulk crystals with that warning, the HSE06 gaps were within 0.1 eV of VASP's. Its effect on the slabs is untested.", "warnings": ["Nothing tests whether the two crystals would react, or whether this interface could be grown. Other faces, endings or oxygen contents can give very different values."], "substrate": {"formula": "ScN", "space_group": "Fm-3m", "lattice_lengths_A": [4.503, 4.503, 4.503], "face": "(100)", "cells_in_the_ending": 1, "outer_planes_before_relaxing": "ScN, ScN at 2.3 Å", "hse06_gap_eV": 0.92, "spin_orbit_coupling_included": false, "bare_ionisation_energy_eV": 4.22, "bare_electron_affinity_eV": 3.29}, "film": {"formula": "CaF2", "space_group": "Fm-3m", "lattice_lengths_A": [5.427, 5.427, 5.427], "face": "(111)", "cells_in_the_ending": 1, "outer_planes_before_relaxing": "F, Ca at 0.8 Å, F at 1.6 Å", "hse06_gap_eV": 9.49, "spin_orbit_coupling_included": false, "bare_ionisation_energy_eV": 9.83, "bare_electron_affinity_eV": 0.34}, "fit": "5 cells of CaF₂(111) on 6 of ScN(100), with [1-21] along [011], in 60.8 Å² and 210 atoms; the film is strained by −0.4% and −4.2% in the plane and +2.5% along its normal", "values": {"valence_offset_eV": -6.04, "conduction_offset_eV": 2.53, "work_of_separation_J_per_m2": 0.73, "shortest_distance_across_A": 2.24, "interface_dipole_eV": -0.42, "alignment": "straddling (type I), with the lower conduction edge in ScN and the higher valence edge in ScN"}, "standard_errors": {}, "definitions": {"valence_offset_eV": "The film's valence edge less the substrate's.", "conduction_offset_eV": "The film's conduction edge less the substrate's.", "work_of_separation_J_per_m2": "The energy to part the interface into two relaxed slabs, with the film still strained.", "shortest_distance_across_A": "The shortest distance between an atom of the substrate and one of the film.", "interface_dipole_eV": "How far joining raises the film's levels against the substrate's, from where a common vacuum level puts them."}, "search": ["the learned potential PET-MAD, with D3's dispersion, relaxed 32 placings, and has a work of separation of 1.17 J/m² for this one", "ScN ends, before relaxing and in one cell of its face, in ScN, ScN at 2.3 Å", "CaF₂ ends, before relaxing and in one cell of its face, in F, Ca at 0.8 Å, F at 1.6 Å"], "other_endings": [], "bonding": "shortest distance across 2.24 Å (F–Sc, the film's atom first); contacts within 1.17 times their covalent radii and 0.7 Å of both atoms' shortest: F–Sc 8.2 per nm² at 2.24–2.54 Å, Ca–Sc 1.6 per nm² at 3.48 Å", "structure": {"cell_A": [[-6.369, 0.0, 0.0], [-3.184, -9.553, 0.0], [0.0, 0.0, 53.76]], "symbols": "Sc N Sc N Sc N Sc N Sc N Sc N Sc N Sc N Sc N Sc N Sc N Sc N Sc N Sc N Sc N Sc N Sc N Sc N Sc N Sc N Sc N Sc N Sc N Sc N Sc N Sc N Sc N Sc N Sc N Sc N Sc N Sc N Sc N Sc N Sc N Sc N Sc N Sc N Sc N Sc N Sc N Sc N Sc N Sc N Sc N Sc N Sc N Sc N Sc N Sc N Sc N Sc N Sc N Sc N Sc N Sc N Sc N Sc N Sc N Sc N F Ca F F Ca F F Ca F F Ca F F Ca F F Ca F F Ca F F Ca F F Ca F F Ca F F Ca F F Ca F F Ca F F Ca F F Ca F F Ca F F Ca F F Ca F F Ca F F Ca F F Ca F F Ca F F Ca F F Ca F F Ca F F Ca F F Ca F F Ca F F Ca F F Ca F", "substrate_atoms": 120, "positions_from_the_learned_potential_A": [[-4.78, -4.78, 6.85], [-6.37, -6.37, 6.82], [-6.37, -6.37, 9.02], [-4.78, -4.78, 9.0], [-4.78, -4.78, 11.24], [-6.37, -6.37, 11.24], [-6.37, -6.37, 13.49], [-4.78, -4.78, 13.49], [-4.78, -4.78, 15.74], [-6.37, -6.37, 15.74], [-6.37, -6.37, 17.99], [-4.78, -4.78, 17.99], [-4.78, -4.78, 20.25], [-6.37, -6.37, 20.25], [-6.37, -6.37, 22.47], [-4.78, -4.78, 22.45], [-4.76, -4.78, 24.69], [-6.37, -6.36, 24.71], [-6.37, -6.31, 26.9], [-4.76, -4.74, 26.83], [-4.78, -1.59, 6.85], [-6.37, -3.19, 6.82], [-6.37, -3.18, 9.02], [-4.78, -1.59, 9.0], [-4.78, -1.59, 11.24], [-6.37, -3.18, 11.24], [-6.37, -3.18, 13.49], [-4.78, -1.59, 13.49], [-4.78, -1.59, 15.74], [-6.37, -3.18, 15.74], [-6.37, -3.18, 17.99], [-4.78, -1.59, 17.99], [-4.78, -1.59, 20.25], [-6.37, -3.18, 20.25], [-6.37, -3.18, 22.46], [-4.78, -1.59, 22.45], [-4.76, -1.58, 24.69], [-6.38, -3.18, 24.69], [-6.37, -3.18, 26.78], [-4.76, -1.62, 26.83], [-7.96, -4.78, 6.85], [-3.18, -6.37, 6.82], [-3.18, -6.37, 9.02], [-1.59, -4.78, 9.0], [-7.96, -4.78, 11.24], [-3.18, -6.37, 11.24], [-3.18, -6.37, 13.49], [-1.59, -4.78, 13.49], [-1.59, -4.78, 15.74], [-3.18, -6.37, 15.74], [-3.18, -6.37, 17.99], [-7.96, -4.78, 17.99], [-7.96, -4.78, 20.25], [-3.18, -6.37, 20.25], [-3.18, -6.38, 22.47], [-7.96, -4.78, 22.45], [-1.61, -4.79, 24.69], [-3.18, -6.38, 24.69], [-3.18, -6.4, 26.92], [-1.61, -4.78, 26.87], [-1.59, -1.59, 6.85], [-3.18, -3.19, 6.82], [-3.18, -3.18, 9.02], [-1.59, -1.59, 9.0], [-1.59, -1.59, 11.24], [-3.18, -3.18, 11.24], [-3.18, -3.18, 13.49], [-1.59, -1.59, 13.49], [-1.59, -1.59, 15.74], [-3.18, -3.18, 15.74], [-3.18, -3.18, 17.99], [-1.59, -1.59, 17.99], [-1.59, -1.59, 20.25], [-3.18, -3.18, 20.25], [-3.18, -3.18, 22.47], [-1.59, -1.59, 22.45], [-1.61, -1.58, 24.7], [-3.18, -3.18, 24.67], [-3.19, -3.18, 26.89], [-1.61, -1.59, 26.87], [-4.78, -7.96, 6.85], [-3.18, -0.0, 6.82], [-6.37, -9.55, 9.02], [-4.78, -7.96, 9.0], [-4.78, -7.96, 11.24], [-3.18, 0.0, 11.24], [-6.37, -9.55, 13.49], [-4.78, -7.96, 13.49], [-4.78, -7.96, 15.74], [-6.37, -9.55, 15.74], [-3.18, 0.0, 17.99], [-4.78, -7.96, 17.99], [-4.78, -7.96, 20.25], [-3.18, 0.0, 20.25], [-6.37, -9.55, 22.47], [-4.78, -7.96, 22.45], [-4.78, -7.96, 24.72], [-6.37, -9.54, 24.69], [-6.37, -9.52, 26.91], [-4.78, -7.93, 26.88], [-7.96, -7.96, 6.85], [-6.37, -0.0, 6.82], [-9.55, -9.55, 9.02], [-7.96, -7.96, 9.0], [-7.96, -7.96, 11.24], [0.0, 0.0, 11.24], [-3.18, -9.55, 13.49], [-7.96, -7.96, 13.49], [-7.96, -7.96, 15.74], [-3.18, -9.55, 15.74], [-9.55, -9.55, 17.99], [-7.96, -7.96, 17.99], [-7.96, -7.96, 20.25], [-9.55, -9.55, 20.25], [-0.0, -0.0, 22.47], [-7.96, -7.96, 22.45], [-7.96, -7.96, 24.72], [-0.0, -0.0, 24.71], [-6.37, -0.06, 26.9], [-7.96, -7.99, 26.88], [-5.06, -3.19, 46.94], [-6.11, -5.1, 46.08], [-7.16, -3.19, 45.25], [-6.15, -5.1, 43.71], [-7.2, -3.19, 42.89], [-5.06, -3.19, 42.06], [-7.24, -3.19, 40.5], [-5.1, -3.19, 39.67], [-6.14, -5.1, 38.85], [-5.12, -3.19, 37.29], [-6.16, -5.1, 36.46], [-7.2, -3.19, 35.64], [-6.19, -5.09, 34.04], [-7.23, -3.19, 33.3], [-5.13, -3.19, 32.37], [-7.22, -3.18, 30.65], [-5.08, -3.2, 30.07], [-6.24, -5.41, 29.1], [-1.87, -5.1, 46.94], [-2.93, -7.01, 46.08], [-3.98, -5.1, 45.25], [-2.97, -7.01, 43.71], [-4.02, -5.1, 42.89], [-1.88, -5.1, 42.06], [-4.06, -5.1, 40.5], [-1.92, -5.1, 39.67], [-2.96, -7.01, 38.85], [-1.93, -5.1, 37.29], [-2.98, -7.01, 36.46], [-4.02, -5.1, 35.64], [-3.0, -7.0, 34.02], [-4.04, -5.1, 33.28], [-1.9, -5.05, 32.35], [-4.11, -5.09, 30.82], [-1.93, -5.09, 30.02], [-3.06, -6.85, 29.13], [-8.24, -8.92, 46.94], [-6.11, -1.28, 46.08], [-3.98, -8.92, 45.25], [-6.15, -1.28, 43.71], [-4.02, -8.92, 42.89], [-8.25, -8.92, 42.06], [-4.06, -8.92, 40.5], [-8.28, -8.92, 39.67], [-6.14, -1.28, 38.85], [-8.3, -8.92, 37.29], [-6.16, -1.28, 36.46], [-4.02, -8.92, 35.64], [-6.19, -1.29, 34.03], [-4.05, -8.93, 33.3], [-8.29, -8.93, 32.41], [-4.1, -8.91, 30.87], [-8.31, -8.86, 30.12], [-6.25, -0.94, 29.09], [-5.06, -7.01, 46.94], [-6.11, -8.92, 46.08], [-7.16, -7.01, 45.25], [-6.15, -8.92, 43.71], [-7.2, -7.01, 42.89], [-5.06, -7.01, 42.06], [-7.24, -7.01, 40.5], [-5.1, -7.01, 39.67], [-6.14, -8.92, 38.85], [-5.12, -7.01, 37.29], [-6.16, -8.92, 36.46], [-7.2, -7.01, 35.64], [-6.19, -8.93, 34.03], [-7.23, -7.0, 33.3], [-5.1, -7.0, 32.41], [-7.28, -7.02, 30.87], [-5.12, -7.07, 30.11], [-6.25, -9.07, 29.13], [-1.87, -1.28, 46.94], [-2.93, -3.19, 46.08], [-3.98, -1.28, 45.25], [-2.97, -3.19, 43.71], [-4.02, -1.28, 42.89], [-1.88, -1.28, 42.06], [-4.06, -1.28, 40.5], [-1.92, -1.28, 39.67], [-2.96, -3.19, 38.85], [-1.93, -1.28, 37.29], [-2.98, -3.19, 36.46], [-4.02, -1.28, 35.64], [-3.01, -3.19, 34.03], [-4.05, -1.28, 33.28], [-1.91, -1.32, 32.35], [-4.12, -1.29, 30.81], [-1.93, -1.29, 30.01], [-3.04, -3.19, 29.12]], "relaxed_positions_A": [[-4.78, -4.78, 6.85], [-6.37, -6.37, 6.82], [-6.37, -6.37, 9.02], [-4.78, -4.78, 9.0], [-4.78, -4.78, 11.24], [-6.37, -6.37, 11.24], [-6.37, -6.37, 13.49], [-4.78, -4.78, 13.49], [-4.78, -4.78, 15.74], [-6.37, -6.37, 15.74], [-6.37, -6.37, 17.99], [-4.78, -4.78, 17.99], [-4.78, -4.78, 20.25], [-6.37, -6.37, 20.25], [-6.37, -6.37, 22.48], [-4.78, -4.78, 22.48], [-4.76, -4.78, 24.71], [-6.37, -6.36, 24.74], [-6.37, -6.32, 26.91], [-4.77, -4.75, 26.88], [-4.78, -1.59, 6.85], [-6.37, -3.19, 6.82], [-6.37, -3.18, 9.02], [-4.78, -1.59, 9.0], [-4.78, -1.59, 11.24], [-6.37, -3.18, 11.24], [-6.37, -3.18, 13.49], [-4.78, -1.59, 13.49], [-4.78, -1.59, 15.74], [-6.37, -3.18, 15.74], [-6.37, -3.18, 17.99], [-4.78, -1.59, 17.99], [-4.78, -1.59, 20.25], [-6.37, -3.18, 20.25], [-6.37, -3.18, 22.48], [-4.78, -1.59, 22.48], [-4.76, -1.59, 24.71], [-6.38, -3.18, 24.72], [-6.37, -3.18, 26.82], [-4.77, -1.62, 26.88], [-7.96, -4.78, 6.85], [-3.18, -6.37, 6.82], [-3.18, -6.37, 9.02], [-1.59, -4.78, 9.0], [-7.96, -4.78, 11.24], [-3.18, -6.37, 11.24], [-3.18, -6.37, 13.49], [-1.59, -4.78, 13.49], [-1.59, -4.78, 15.74], [-3.18, -6.37, 15.74], [-3.18, -6.37, 17.99], [-7.96, -4.78, 17.99], [-7.96, -4.78, 20.25], [-3.18, -6.37, 20.25], [-3.18, -6.38, 22.48], [-7.96, -4.78, 22.48], [-1.61, -4.79, 24.72], [-3.18, -6.38, 24.73], [-3.19, -6.41, 26.95], [-1.61, -4.79, 26.95], [-1.59, -1.59, 6.85], [-3.18, -3.19, 6.82], [-3.18, -3.18, 9.02], [-1.59, -1.59, 9.0], [-1.59, -1.59, 11.24], [-3.18, -3.18, 11.24], [-3.18, -3.18, 13.49], [-1.59, -1.59, 13.49], [-1.59, -1.59, 15.74], [-3.18, -3.18, 15.74], [-3.18, -3.18, 17.99], [-1.59, -1.59, 17.99], [-1.59, -1.59, 20.25], [-3.18, -3.18, 20.25], [-3.18, -3.18, 22.48], [-1.59, -1.59, 22.48], [-1.61, -1.58, 24.72], [-3.18, -3.18, 24.71], [-3.2, -3.18, 26.93], [-1.61, -1.58, 26.95], [-4.78, -7.96, 6.85], [-3.18, -0.0, 6.82], [-6.37, -9.55, 9.02], [-4.78, -7.96, 9.0], [-4.78, -7.96, 11.24], [-3.18, 0.0, 11.24], [-6.37, -9.55, 13.49], [-4.78, -7.96, 13.49], [-4.78, -7.96, 15.74], [-6.37, -9.55, 15.74], [-3.18, 0.0, 17.99], [-4.78, -7.96, 17.99], [-4.78, -7.96, 20.25], [-3.18, 0.0, 20.25], [-6.37, -9.55, 22.48], [-4.78, -7.96, 22.48], [-4.78, -7.96, 24.74], [-6.37, -9.55, 24.73], [-6.37, -9.52, 26.95], [-4.79, -7.93, 26.94], [-7.96, -7.96, 6.85], [-6.37, -0.0, 6.82], [-9.55, -9.55, 9.02], [-7.96, -7.96, 9.0], [-7.96, -7.96, 11.24], [0.0, 0.0, 11.24], [-3.18, -9.55, 13.49], [-7.96, -7.96, 13.49], [-7.96, -7.96, 15.74], [-3.18, -9.55, 15.74], [-9.55, -9.55, 17.99], [-7.96, -7.96, 17.99], [-7.96, -7.96, 20.25], [-9.55, -9.55, 20.25], [-0.0, -0.0, 22.48], [-7.96, -7.96, 22.48], [-7.96, -7.96, 24.74], [-0.01, -0.01, 24.74], [-6.37, -0.05, 26.91], [-7.97, -8.0, 26.94], [-5.03, -3.19, 46.9], [-6.09, -5.1, 46.05], [-7.14, -3.19, 45.22], [-6.13, -5.1, 43.68], [-7.18, -3.19, 42.85], [-5.04, -3.19, 42.02], [-7.22, -3.19, 40.46], [-5.08, -3.19, 39.64], [-6.12, -5.1, 38.82], [-5.1, -3.19, 37.25], [-6.14, -5.1, 36.43], [-7.18, -3.19, 35.6], [-6.17, -5.09, 34.05], [-7.22, -3.19, 33.23], [-5.1, -3.19, 32.4], [-7.23, -3.19, 30.75], [-5.09, -3.19, 30.05], [-6.18, -5.29, 29.23], [-1.85, -5.1, 46.9], [-2.91, -7.01, 46.05], [-3.95, -5.1, 45.22], [-2.94, -7.01, 43.68], [-3.99, -5.1, 42.85], [-1.86, -5.1, 42.02], [-4.03, -5.1, 40.46], [-1.89, -5.1, 39.64], [-2.94, -7.01, 38.82], [-1.91, -5.1, 37.25], [-2.95, -7.01, 36.43], [-4.0, -5.1, 35.6], [-2.98, -7.01, 34.04], [-4.03, -5.1, 33.22], [-1.88, -5.07, 32.38], [-4.07, -5.08, 30.86], [-1.91, -5.07, 29.94], [-3.04, -6.87, 29.19], [-8.22, -8.92, 46.9], [-6.09, -1.28, 46.05], [-3.95, -8.92, 45.22], [-6.13, -1.28, 43.68], [-3.99, -8.92, 42.85], [-8.22, -8.92, 42.02], [-4.03, -8.92, 40.46], [-8.26, -8.92, 39.64], [-6.12, -1.28, 38.82], [-8.28, -8.92, 37.25], [-6.14, -1.28, 36.43], [-4.0, -8.92, 35.6], [-6.17, -1.28, 34.05], [-4.04, -8.93, 33.23], [-8.27, -8.92, 32.41], [-4.08, -8.9, 30.87], [-8.3, -8.86, 30.05], [-6.18, -1.08, 29.22], [-5.03, -7.01, 46.9], [-6.09, -8.92, 46.05], [-7.14, -7.01, 45.22], [-6.13, -8.92, 43.68], [-7.18, -7.01, 42.85], [-5.04, -7.01, 42.02], [-7.22, -7.01, 40.46], [-5.08, -7.01, 39.64], [-6.12, -8.92, 38.82], [-5.1, -7.01, 37.25], [-6.14, -8.92, 36.43], [-7.18, -7.01, 35.6], [-6.17, -8.92, 34.04], [-7.22, -7.0, 33.23], [-5.08, -7.01, 32.41], [-7.27, -7.03, 30.87], [-5.11, -7.07, 30.05], [-6.22, -9.06, 29.19], [-1.85, -1.28, 46.9], [-2.91, -3.19, 46.05], [-3.95, -1.28, 45.22], [-2.94, -3.19, 43.68], [-3.99, -1.28, 42.85], [-1.86, -1.28, 42.02], [-4.03, -1.28, 40.46], [-1.89, -1.28, 39.64], [-2.94, -3.19, 38.82], [-1.91, -1.28, 37.25], [-2.95, -3.19, 36.43], [-4.0, -1.28, 35.6], [-2.99, -3.19, 34.05], [-4.03, -1.28, 33.22], [-1.88, -1.3, 32.38], [-4.07, -1.3, 30.86], [-1.91, -1.31, 29.94], [-3.04, -3.19, 29.17]], "largest_force_eV_per_A": 0.056}, "run_times": ["structure search with the learned potential PET-MAD and D3 (210 atoms): 307 s on 16 vCPUs (AMD EPYC).", "r²SCAN+rVV10 potentials and edges of a bulk crystal in our DFT code, 2 runs (2 to 3 atoms): 3 to 9 s each on 16 vCPUs (AMD EPYC, Intel Xeon).", "HSE06 band edges of a bulk crystal in our DFT code, 2 runs (2 to 3 atoms): 4 to 5 s each on 16 vCPUs (AMD EPYC, Intel Xeon).", "r²SCAN+rVV10 relaxation of a slab in our DFT code, 3 runs (90 to 210 atoms): 76 to 947 s each on 16 vCPUs (AMD EPYC, Intel Xeon).", "r²SCAN+rVV10 single point of a slab in our DFT code, 3 runs (90 to 210 atoms): 51 to 217 s each on 16 vCPUs (AMD EPYC, Intel Xeon)."]}